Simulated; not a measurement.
{"material": "Fm-3m LaN(100) on I4₁/a AgTcO₄(001)", "family": "junctions of semiconductors and insulators", "design": {"substrate": "AgTcO4", "film": "LaN", "fit": 1}, "method": "One abrupt interface between two stoichiometric slabs in vacuum, at 0 K, with the film strained to the substrate. Indices are on the axes of each space group's standard setting. Each crystal was relaxed beforehand in r²SCAN+rVV10 in VASP. The learned potential PET-MAD ranked its faces and endings, and with D3 chose the arrangement, and but for magnetic metals and some other magnets set the film's thinning and inner displacements and each slab's far face, which DFT holds as they are. r²SCAN+rVV10 in our DFT code (PAW, 480 eV, dipole correction) relaxed up to 6 Å on each side of the interface, and the same atoms of each slab alone, for up to three pairs of endings. The values are those of the pair with the highest work of separation less the cost of its two cuts, which is the potential's less what the bare slabs gain in DFT. Band edges are those of the unstrained bulk crystals in HSE06, plus any spin–orbit shift from r²SCAN in VASP, lined up by the atoms' potentials in each slab's middle, and followed to the interface along any field there.", "check_against_measurements": {"summary": "The valence offsets were compared with published measurements on 103 pairs, whatever face was measured, and the conduction offsets on 40, many of them derived from measured gaps. They were 0.91 and 0.93 eV off (root mean square). Half of the valence offsets were within 0.38 eV, but 19 missed by over 1 eV, and the worst by 3.9 eV. Sorted afterwards, those with a face that is said to be made neutral by a partly filled plane, or with a warning of a field, did no better than predicting no change, and those with a gap of over 6 eV were about 1.2 eV off. The work and the dipole are unchecked. About a fifth of the library was added after this comparison: most of its magnets, ordered alloys and semimetals, every crystal of over 24 atoms, and those with Pr, Nd or a noble gas.", "properties": {"valence offset": {"bar": "missed, with a mean error in a change of 0.92 eV, against a bar of 0.35 and 1.76 for predicting no change", "least_change_taken_as_resolved": "0.95 eV"}, "conduction offset": {"bar": "missed, with a mean error in a change of 0.70 eV, against a bar of 0.35 and 1.42 for predicting no change", "least_change_taken_as_resolved": "0.95 eV"}}}, "known_limit": "Our DFT code often warns that a k-mesh, which is shifted off Γ, lacks the crystal's symmetry. For 107 bulk crystals with that warning, the HSE06 gaps were within 0.1 eV of VASP's. Its effect on the slabs is untested.", "warnings": ["Nothing tests how far the two crystals would react in time, or whether this interface could be grown. Other faces, endings or oxygen contents can give very different values."], "caution": "Some of these results are doubtful; see the notes after them.", "substrate": {"formula": "AgTcO4", "space_group": "I4_1/a", "lattice_lengths_A": [5.227, 5.227, 11.446], "face": "(001)", "cells_in_the_ending": 1, "outer_planes_before_relaxing": "O₂, AgTc at 1.0 Å, O₂ at 1.9 Å, O₂ at 2.9 Å", "on_the_relaxed_bare_face": "each element's outermost atom lies at a depth of 0.0 Å for O, 1.0 Å for Tc and 1.1 Å for Ag", "hse06_gap_eV": 2.52, "r2scan_rvv10_gap_without_spin_orbit_coupling_eV": 1.58, "spin_orbit_coupling_included": true, "bare_ionisation_energy_eV": 7.93, "bare_electron_affinity_eV": 5.42}, "film": {"formula": "LaN", "space_group": "Fm-3m", "lattice_lengths_A": [5.29, 5.29, 5.29], "face": "(100)", "cells_in_the_ending": 1, "outer_planes_before_relaxing": "LaN, LaN at 2.6 Å", "on_the_relaxed_bare_face": "each element's outermost atom lies at a depth of 0.0 Å for La and 0.2 Å for N", "note": "The lattice lengths are the unstrained crystal's, and the bare levels the strained film's.", "hse06_gap_eV": 0.64, "r2scan_rvv10_gap_without_spin_orbit_coupling_eV": 0.13, "spin_orbit_coupling_included": true, "bare_ionisation_energy_eV": 3.36, "bare_electron_affinity_eV": 2.71}, "fit": "2 cells of LaN(100) on 1 of AgTcO₄(001), with [010] along [100], in 27.3 Å² and 84 atoms; the film is strained by −1.2% and −1.2% in the plane and +1.1% along its normal", "values": {"valence_offset_eV": 2.0, "conduction_offset_eV": 0.12, "work_of_separation_J_per_m2": 1.42, "shortest_distance_across_A": 2.45, "interface_dipole_eV": -2.58, "alignment": "between types I and II, as the two conduction edges are nearly level"}, "standard_errors": {"valence_offset_eV": 0.2, "conduction_offset_eV": 0.2, "interface_dipole_eV": 0.2}, "definitions": {"valence_offset_eV": "The film's valence edge less the substrate's.", "conduction_offset_eV": "The film's conduction edge less the substrate's.", "work_of_separation_J_per_m2": "The energy to part the interface into two relaxed slabs, with the film still strained.", "shortest_distance_across_A": "The shortest distance between an atom of the substrate and one of the film.", "interface_dipole_eV": "How far joining raises the film's levels against the substrate's, from where a common vacuum level puts them.", "standard_errors": "Rough allowances for tied endings, a field in a slab, charge in r²SCAN's bands or a semimetal's gap on the k-mesh. They aren't statistical, and leave out the method's own error."}, "search": ["the learned potential PET-MAD, with D3's dispersion, relaxed 32 placings, and has a work of separation of 1.51 J/m² for this one", "AgTcO₄ ends, before relaxing and in one cell of its face, in O₂, AgTc at 1.0 Å, O₂ at 1.9 Å, O₂ at 2.9 Å", "LaN ends, before relaxing and in one cell of its face, in LaN, LaN at 2.6 Å"], "other_endings": [], "bonding": "shortest distance across 2.45 Å (N–Ag, the film's atom first); contacts within 1.17 times their covalent radii and 0.7 Å of both atoms' shortest: N–Ag 3.7 per nm² at 2.45 Å, La–O 14.6 per nm² at 2.52–2.72 Å", "structure": {"cell_A": [[5.227, 0.0, 0.0], [0.0, 5.227, 0.0], [0.0, 0.0, 60.48]], "symbols": "O O Ag Tc O O O O Ag Tc O O O O Ag Tc O O O O Ag Tc O O O O Ag Tc O O O O Ag Tc O O O O Ag Tc O O O O Ag Tc O O La N La N La N La N La N La N La N La N La N La N La N La N La N La N La N La N La N La N", "substrate_atoms": 48, "positions_from_the_learned_potential_A": [[3.76, 0.84, 7.63], [1.46, 4.39, 7.63], [5.22, 2.61, 8.71], [2.61, 5.23, 8.58], [1.78, 1.2, 9.52], [3.44, 4.03, 9.53], [0.77, 4.01, 10.61], [4.45, 1.23, 10.62], [2.61, 2.61, 11.49], [5.23, 0.0, 11.56], [4.01, 4.47, 12.52], [1.22, 0.76, 12.51], [1.23, 3.34, 13.5], [4.0, 1.88, 13.5], [2.61, 0.0, 14.47], [0.0, 2.61, 14.47], [4.5, 3.84, 15.43], [0.73, 1.39, 15.43], [3.34, 1.39, 16.36], [1.88, 3.84, 16.36], [0.0, 0.0, 17.33], [2.61, 2.61, 17.33], [1.39, 1.88, 18.29], [3.84, 3.34, 18.29], [3.84, 0.73, 19.22], [1.39, 4.5, 19.22], [0.0, 2.61, 20.19], [2.61, 0.0, 20.19], [1.88, 1.23, 21.16], [3.34, 4.0, 21.16], [0.73, 4.0, 22.09], [4.5, 1.23, 22.09], [2.61, 2.61, 23.05], [0.0, 0.0, 23.05], [4.0, 4.5, 24.02], [1.23, 0.73, 24.02], [1.19, 3.4, 25.05], [4.05, 1.83, 25.05], [2.61, 0.01, 25.93], [0.01, 2.61, 26.02], [4.38, 3.78, 26.98], [0.85, 1.45, 26.99], [3.51, 1.32, 27.95], [1.73, 3.93, 27.92], [0.01, 0.05, 29.35], [2.64, 2.64, 28.65], [1.56, 1.83, 29.82], [3.71, 3.48, 29.81], [5.22, 2.7, 52.85], [0.0, 0.08, 52.75], [5.22, 0.08, 50.3], [5.22, 2.7, 50.38], [5.22, 2.7, 47.69], [5.22, 0.08, 47.69], [5.22, 0.08, 45.02], [5.22, 2.7, 45.02], [5.22, 2.7, 42.34], [5.22, 0.08, 42.34], [5.22, 0.08, 39.67], [5.22, 2.7, 39.67], [5.22, 2.7, 37.0], [5.22, 0.08, 37.0], [5.22, 0.07, 34.35], [5.22, 2.7, 34.42], [0.03, 2.7, 31.73], [5.2, 0.09, 31.85], [2.61, 0.08, 52.85], [2.61, 2.69, 52.75], [2.61, 2.7, 50.3], [2.61, 0.09, 50.38], [2.61, 0.08, 47.69], [2.61, 2.7, 47.69], [2.61, 2.7, 45.02], [2.61, 0.08, 45.02], [2.61, 0.08, 42.34], [2.61, 2.7, 42.34], [2.61, 2.7, 39.67], [2.61, 0.08, 39.67], [2.61, 0.08, 37.0], [2.61, 2.7, 37.0], [2.61, 2.68, 34.43], [2.62, 0.1, 34.38], [2.61, 0.03, 31.71], [2.52, 2.85, 32.15]], "relaxed_positions_A": [[3.76, 0.84, 7.63], [1.46, 4.39, 7.63], [5.22, 2.61, 8.71], [2.61, 5.23, 8.58], [1.78, 1.2, 9.52], [3.44, 4.03, 9.53], [0.77, 4.01, 10.61], [4.45, 1.23, 10.62], [2.61, 2.61, 11.49], [5.23, 0.0, 11.56], [4.01, 4.47, 12.52], [1.22, 0.76, 12.51], [1.23, 3.34, 13.5], [4.0, 1.88, 13.5], [2.61, 0.0, 14.47], [0.0, 2.61, 14.47], [4.5, 3.84, 15.43], [0.73, 1.39, 15.43], [3.34, 1.39, 16.36], [1.88, 3.84, 16.36], [0.0, 0.0, 17.33], [2.61, 2.61, 17.33], [1.39, 1.88, 18.29], [3.84, 3.34, 18.29], [3.84, 0.73, 19.22], [1.39, 4.5, 19.22], [0.0, 2.61, 20.19], [2.61, 0.0, 20.19], [1.88, 1.23, 21.16], [3.34, 4.0, 21.16], [0.73, 4.0, 22.09], [4.5, 1.23, 22.09], [2.61, 2.61, 23.05], [0.0, 0.0, 23.05], [4.0, 4.5, 24.02], [1.23, 0.73, 24.02], [1.16, 3.41, 25.0], [4.06, 1.82, 25.0], [2.61, 0.02, 25.89], [-0.0, 2.62, 25.99], [4.32, 3.77, 26.94], [0.9, 1.48, 26.95], [3.56, 1.31, 27.79], [1.69, 3.96, 27.78], [0.03, 0.04, 29.14], [2.64, 2.65, 28.45], [1.62, 1.85, 29.67], [3.67, 3.47, 29.66], [5.25, 2.66, 52.65], [0.03, 0.05, 52.55], [5.25, 0.05, 50.1], [5.25, 2.67, 50.18], [5.25, 2.66, 47.49], [5.25, 0.05, 47.49], [5.25, 0.05, 44.81], [5.25, 2.66, 44.81], [5.25, 2.66, 42.14], [5.25, 0.05, 42.14], [5.25, 0.05, 39.47], [5.25, 2.66, 39.47], [5.25, 2.66, 36.79], [5.25, 0.05, 36.79], [5.25, 0.05, 34.11], [5.26, 2.67, 34.17], [0.03, 2.66, 31.45], [5.25, 0.05, 31.59], [2.64, 0.05, 52.65], [2.64, 2.66, 52.55], [2.64, 2.66, 50.1], [2.64, 0.05, 50.18], [2.64, 0.05, 47.49], [2.64, 2.66, 47.49], [2.64, 2.66, 44.81], [2.64, 0.05, 44.81], [2.64, 0.05, 42.14], [2.64, 2.66, 42.14], [2.64, 2.66, 39.47], [2.64, 0.05, 39.47], [2.64, 0.05, 36.79], [2.64, 2.66, 36.79], [2.64, 2.66, 34.17], [2.64, 0.05, 34.12], [2.64, 0.05, 31.4], [2.64, 2.65, 31.9]], "largest_force_eV_per_A": 0.073}, "notes_on_the_results": {"warnings": ["In r²SCAN's narrower gaps the two crystals' bands overlap, so charge that passes between them may make the offsets too small."]}, "run_times": ["structure search with the learned potential PET-MAD and D3 (84 atoms): 178 s on 16 vCPUs (AMD EPYC).", "r²SCAN+rVV10 potentials and edges of a bulk crystal in our DFT code, 2 runs (2 to 12 atoms): 3 to 7 s each on 16 vCPUs (AMD EPYC).", "HSE06 band edges of a bulk crystal in our DFT code, 2 runs (2 to 12 atoms): 4 to 22 s each on 16 vCPUs (AMD EPYC, Intel Xeon).", "r²SCAN+rVV10 relaxation of a slab in our DFT code, 3 runs (36 to 84 atoms): 101 to 1,446 s each on 16 vCPUs (Intel Xeon).", "r²SCAN+rVV10 single point of a slab in our DFT code, 3 runs (36 to 84 atoms): 18 to 165 s each on 16 vCPUs (Intel Xeon)."]}